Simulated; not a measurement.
{"material": "I4/mmm Sr₄As₂O(110) on P-3m1 Mg₃Sb₂(10-11)", "family": "junctions of semiconductors and insulators", "design": {"substrate": "Mg3Sb2", "film": "Sr4As2O", "fit": 1}, "method": "One abrupt interface between two stoichiometric slabs in vacuum, at 0 K, with the film strained to the substrate. Indices are on the axes of each space group's standard setting. Each crystal was relaxed beforehand in r²SCAN+rVV10 in VASP. The learned potential PET-MAD ranked its faces and endings, and with D3 chose the arrangement, and but for magnetic metals and some other magnets set the film's thinning and inner displacements and each slab's far face, which DFT holds as they are. r²SCAN+rVV10 in our DFT code (PAW, 480 eV, dipole correction) relaxed up to 6 Å on each side of the interface, and the same atoms of each slab alone, for up to three pairs of endings. The values are those of the pair with the highest work of separation less the cost of its two cuts, which is the potential's less what the bare slabs gain in DFT. Band edges are those of the unstrained bulk crystals in HSE06, plus any spin–orbit shift from r²SCAN in VASP, lined up by the atoms' potentials in each slab's middle, and followed to the interface along any field there.", "check_against_measurements": {"summary": "The valence offsets were compared with published measurements on 103 pairs, whatever face was measured, and the conduction offsets on 40, many of them derived from measured gaps. They were 0.91 and 0.93 eV off (root mean square). Half of the valence offsets were within 0.38 eV, but 19 missed by over 1 eV, and the worst by 3.9 eV. Sorted afterwards, those with a face that is said to be made neutral by a partly filled plane, or with a warning of a field, did no better than predicting no change, and those with a gap of over 6 eV were about 1.2 eV off. The work and the dipole are unchecked. About a fifth of the library was added after this comparison: most of its magnets, ordered alloys and semimetals, every crystal of over 24 atoms, and those with Pr, Nd or a noble gas.", "properties": {"valence offset": {"bar": "missed, with a mean error in a change of 0.92 eV, against a bar of 0.35 and 1.76 for predicting no change", "least_change_taken_as_resolved": "0.95 eV"}, "conduction offset": {"bar": "missed, with a mean error in a change of 0.70 eV, against a bar of 0.35 and 1.42 for predicting no change", "least_change_taken_as_resolved": "0.95 eV"}}}, "known_limit": "Our DFT code often warns that a k-mesh, which is shifted off Γ, lacks the crystal's symmetry. For 107 bulk crystals with that warning, the HSE06 gaps were within 0.1 eV of VASP's. Its effect on the slabs is untested.", "warnings": ["Nothing tests how far the two crystals would react in time, or whether this interface could be grown. Other faces, endings or oxygen contents can give very different values."], "caution": "Some of these results are doubtful; see the notes after them.", "substrate": {"formula": "Mg3Sb2", "space_group": "P-3m1", "lattice_lengths_A": [4.559, 4.559, 7.203], "face": "(10-11)", "cells_in_the_ending": 1, "outer_planes_before_relaxing": "Mg, Sb at 0.7 Å, Mg at 1.0 Å, Sb at 1.4 Å", "on_the_relaxed_bare_face": "each element's outermost atom lies at a depth of 0.0 Å for Mg and 0.4 Å for Sb", "hse06_gap_eV": 0.52, "r2scan_rvv10_gap_without_spin_orbit_coupling_eV": 0.54, "spin_orbit_coupling_included": true, "bare_ionisation_energy_eV": 3.74, "bare_electron_affinity_eV": 3.22}, "film": {"formula": "Sr4As2O", "space_group": "I4/mmm", "lattice_lengths_A": [4.839, 4.839, 16.302], "face": "(110)", "cells_in_the_ending": 1, "outer_planes_before_relaxing": "Sr, Sr₂As₂O at 1.7 Å (the cut goes through a plane of Sr₂, and leaves it partly filled, with Sr)", "on_the_relaxed_bare_face": "each element's outermost atom lies at a depth of 0.0 Å for Sr, 1.4 Å for O and 1.6 Å for As", "note": "The lattice lengths are the unstrained crystal's, and the bare levels the strained film's.", "hse06_gap_eV": 1.75, "r2scan_rvv10_gap_without_spin_orbit_coupling_eV": 1.52, "spin_orbit_coupling_included": true, "bare_ionisation_energy_eV": 2.49, "bare_electron_affinity_eV": 0.74}, "fit": "2 cells of Sr₄As₂O(110) on 3 of Mg₃Sb₂(10-11), with [1-1-1] along [2-1-1-3], in 112.3 Å² and 203 atoms; the film is strained by +4.5% and −3.7% in the plane and −0.3% along its normal", "values": {"valence_offset_eV": -0.86, "conduction_offset_eV": 0.37, "work_of_separation_J_per_m2": 1.12, "shortest_distance_across_A": 2.0, "interface_dipole_eV": -2.11, "alignment": "straddling (type I), with the lower conduction edge in Mg₃Sb₂ and the higher valence edge in Mg₃Sb₂"}, "standard_errors": {}, "definitions": {"valence_offset_eV": "The film's valence edge less the substrate's.", "conduction_offset_eV": "The film's conduction edge less the substrate's.", "work_of_separation_J_per_m2": "The energy to part the interface into two relaxed slabs, with the film still strained.", "shortest_distance_across_A": "The shortest distance between an atom of the substrate and one of the film.", "interface_dipole_eV": "How far joining raises the film's levels against the substrate's, from where a common vacuum level puts them."}, "search": ["the learned potential PET-MAD, with D3's dispersion, relaxed 32 placings, and has a work of separation of 1.14 J/m² for this one", "Mg₃Sb₂ ends, before relaxing and in one cell of its face, in Mg, Sb at 0.7 Å, Mg at 1.0 Å, Sb at 1.4 Å", "Sr₄As₂O ends, before relaxing and in one cell of its face, in Sr, Sr₂As₂O at 1.7 Å (the cut goes through a plane of Sr₂, and leaves it partly filled, with Sr)"], "other_endings": [], "bonding": "shortest distance across 2.00 Å (O–Mg, the film's atom first); contacts within 1.17 times their covalent radii and 0.7 Å of both atoms' shortest: O–Mg 0.9 per nm² at 2.00 Å, As–Mg 2.7 per nm² at 2.66–2.70 Å, Sr–Sb 8.0 per nm² at 3.10–3.57 Å, Sr–Mg 1.8 per nm² at 3.51–3.69 Å", "structure": {"cell_A": [[2.28, 8.214, 0.0], [-13.677, 0.0, 0.0], [0.0, 0.0, 60.48]], "symbols": "Mg Sb Mg Sb Mg Mg Sb Mg Sb Mg Mg Sb Mg Sb Mg Mg Sb Mg Sb Mg Mg Sb Mg Sb Mg Mg Sb Mg Sb Mg Mg Sb Mg Sb Mg Mg Sb Mg Sb Mg Mg Sb Mg Sb Mg Mg Sb Mg Sb Mg Mg Sb Mg Sb Mg Mg Sb Mg Sb Mg Mg Sb Mg Sb Mg Mg Sb Mg Sb Mg Mg Sb Mg Sb Mg Mg Sb Mg Sb Mg Mg Sb Mg Sb Mg Mg Sb Mg Sb Mg Mg Sb Mg Sb Mg Mg Sb Mg Sb Mg Mg Sb Mg Sb Mg Sr Sr Sr As As O Sr Sr Sr Sr As As O Sr Sr Sr Sr As As O Sr Sr Sr Sr As As O Sr Sr Sr Sr As As O Sr Sr Sr Sr As As O Sr Sr Sr Sr As As O Sr Sr Sr Sr As As O Sr Sr Sr Sr As As O Sr Sr Sr Sr As As O Sr Sr Sr Sr As As O Sr Sr Sr Sr As As O Sr Sr Sr Sr As As O Sr Sr Sr Sr As As O Sr", "substrate_atoms": 105, "positions_from_the_learned_potential_A": [[-9.12, 1.53, 6.65], [-6.84, 3.07, 7.02], [-9.12, 5.12, 7.7], [-6.84, 7.11, 7.66], [-6.84, 0.37, 8.5], [-6.84, 3.33, 9.85], [-9.12, 4.88, 10.58], [-6.83, 7.0, 10.78], [-6.84, 0.79, 11.28], [-9.12, 2.31, 11.95], [-9.12, 5.25, 13.34], [-6.84, 6.77, 14.01], [-6.84, 0.62, 14.38], [-9.12, 2.69, 14.75], [-6.84, 4.21, 15.42], [-6.84, 7.15, 16.8], [-6.84, 0.45, 17.47], [-9.12, 2.52, 17.84], [-6.84, 4.59, 18.21], [-9.12, 6.1, 18.88], [-6.84, 0.84, 20.26], [-9.12, 2.35, 20.94], [-6.84, 4.42, 21.3], [-9.12, 6.49, 21.67], [-6.84, 8.0, 22.34], [-9.12, 2.73, 23.73], [-6.87, 4.25, 24.45], [-9.14, 6.35, 24.59], [-9.2, 0.11, 25.13], [-6.84, 1.61, 25.67], [-6.99, 4.48, 27.28], [-9.07, 6.16, 28.54], [-9.16, 0.03, 28.07], [-6.68, 1.67, 28.41], [-11.13, 5.53, 30.64], [-4.56, 1.53, 6.65], [-2.28, 3.07, 7.02], [-4.56, 5.12, 7.7], [-2.28, 7.11, 7.66], [-2.28, 0.37, 8.5], [-2.28, 3.33, 9.85], [-4.56, 4.88, 10.58], [-2.28, 7.0, 10.78], [-2.28, 0.79, 11.28], [-4.56, 2.31, 11.95], [-4.56, 5.25, 13.34], [-2.28, 6.77, 14.01], [-2.28, 0.62, 14.38], [-4.56, 2.69, 14.75], [-2.28, 4.21, 15.42], [-2.28, 7.15, 16.8], [-2.28, 0.45, 17.47], [-4.56, 2.52, 17.84], [-2.28, 4.59, 18.21], [-4.56, 6.1, 18.88], [-2.28, 0.84, 20.26], [-4.56, 2.35, 20.94], [-2.28, 4.42, 21.3], [-4.56, 6.49, 21.67], [-2.28, 8.0, 22.34], [-4.56, 2.73, 23.73], [-2.29, 4.22, 24.46], [-4.59, 6.22, 24.91], [-4.5, 0.14, 24.98], [-2.27, 1.66, 25.9], [-2.4, 4.55, 27.29], [-4.68, 6.04, 28.0], [-2.4, 8.04, 27.68], [-2.41, 2.04, 28.76], [-4.89, 3.57, 29.59], [-0.0, 1.53, 6.65], [-11.4, 3.07, 7.02], [-0.0, 5.12, 7.7], [-11.4, 7.11, 7.66], [-11.4, 0.37, 8.5], [-11.4, 3.33, 9.85], [-0.0, 4.88, 10.58], [-11.39, 7.0, 10.78], [-11.4, 0.79, 11.28], [0.0, 2.31, 11.95], [-0.0, 5.25, 13.34], [-11.4, 6.77, 14.01], [-11.4, 0.62, 14.38], [-0.0, 2.69, 14.75], [-11.4, 4.21, 15.42], [-11.4, 7.15, 16.8], [-11.4, 0.45, 17.47], [0.0, 2.52, 17.84], [-11.4, 4.59, 18.21], [0.0, 6.1, 18.88], [-11.4, 0.84, 20.26], [0.0, 2.35, 20.94], [-11.4, 4.42, 21.3], [-0.0, 6.49, 21.67], [-11.4, 8.0, 22.34], [-0.0, 2.73, 23.73], [-11.36, 4.29, 24.46], [0.02, 6.23, 24.77], [-13.63, 0.18, 25.18], [-11.39, 1.78, 25.9], [-11.19, 4.7, 27.29], [-0.01, 6.08, 27.7], [-13.4, 0.15, 28.2], [-11.37, 2.19, 28.72], [-0.11, 3.69, 29.39], [-8.2, 3.17, 53.83], [-2.55, 2.45, 52.17], [-3.74, 6.5, 52.2], [-0.58, 4.77, 52.21], [-5.83, 4.28, 52.23], [-4.05, 0.23, 52.47], [-5.75, 1.45, 50.98], [-8.61, 3.45, 50.54], [-5.31, 4.48, 48.97], [-0.8, 4.31, 48.97], [-3.32, 6.85, 48.99], [-2.96, 2.1, 48.96], [-7.05, 2.38, 49.01], [-8.5, 3.4, 47.32], [-5.65, 1.35, 47.32], [-2.46, 2.46, 45.61], [-3.71, 6.39, 45.61], [-0.43, 4.77, 45.61], [-5.75, 4.09, 45.61], [-4.23, 0.32, 45.61], [-5.65, 1.35, 43.91], [-8.5, 3.4, 43.91], [-5.31, 4.51, 42.2], [-0.86, 4.34, 42.2], [-3.28, 6.82, 42.2], [-2.9, 2.04, 42.2], [-7.08, 2.38, 42.2], [-8.5, 3.4, 40.5], [-5.65, 1.35, 40.5], [-2.46, 2.46, 38.79], [-3.71, 6.39, 38.79], [-0.43, 4.77, 38.79], [-5.75, 4.09, 38.79], [-4.23, 0.32, 38.79], [-5.65, 1.35, 37.09], [-8.5, 3.4, 37.09], [-5.22, 4.46, 35.28], [-0.77, 4.25, 35.61], [-3.29, 6.8, 35.59], [-2.89, 1.99, 35.3], [-7.03, 2.43, 35.35], [-8.53, 3.46, 33.74], [-5.77, 1.33, 33.43], [-2.42, 2.6, 32.17], [-4.24, 7.0, 31.2], [-0.08, 4.58, 31.89], [-5.67, 4.23, 32.05], [-2.16, 8.15, 31.94], [-8.58, 3.19, 30.32], [-0.22, 7.28, 53.83], [-8.25, 6.55, 52.17], [-11.71, 2.4, 52.2], [-8.56, 0.66, 52.21], [-0.13, 0.17, 52.23], [-9.75, 4.34, 52.47], [-11.45, 5.56, 50.98], [-0.63, 7.56, 50.54], [-13.29, 0.37, 48.97], [-8.78, 0.21, 48.97], [-11.3, 2.74, 48.99], [-8.66, 6.2, 48.96], [0.93, 6.48, 49.01], [-0.52, 7.51, 47.32], [-11.35, 5.45, 47.32], [-8.16, 6.57, 45.61], [-11.69, 2.29, 45.61], [-8.41, 0.66, 45.61], [2.23, 8.2, 45.61], [-9.93, 4.43, 45.61], [-11.35, 5.46, 43.91], [-0.53, 7.51, 43.91], [-13.29, 0.41, 42.2], [-8.84, 0.23, 42.2], [-11.26, 2.71, 42.2], [-8.6, 6.15, 42.2], [0.9, 6.48, 42.2], [-0.52, 7.51, 40.5], [-11.35, 5.45, 40.5], [-8.16, 6.57, 38.79], [-11.69, 2.29, 38.79], [-8.41, 0.66, 38.79], [2.23, 8.2, 38.79], [-9.93, 4.43, 38.79], [-11.35, 5.46, 37.09], [-0.53, 7.51, 37.09], [-13.35, 0.36, 35.36], [-8.84, 0.18, 35.43], [-11.3, 2.67, 35.47], [-8.69, 6.17, 35.43], [0.77, 6.34, 35.4], [-0.84, 7.29, 33.73], [-11.41, 5.39, 33.74], [-8.28, 6.58, 32.02], [-11.67, 2.15, 32.12], [-8.71, 0.74, 32.29], [2.22, 8.02, 32.05], [-9.95, 4.5, 31.93], [-0.4, 7.43, 30.52]], "relaxed_positions_A": [[-9.12, 1.53, 6.65], [-6.84, 3.07, 7.02], [-9.12, 5.12, 7.7], [-6.84, 7.11, 7.66], [-6.84, 0.37, 8.5], [-6.84, 3.33, 9.85], [-9.12, 4.88, 10.58], [-6.83, 7.0, 10.78], [-6.84, 0.79, 11.28], [-9.12, 2.31, 11.95], [-9.12, 5.25, 13.34], [-6.84, 6.77, 14.01], [-6.84, 0.62, 14.38], [-9.12, 2.69, 14.75], [-6.84, 4.21, 15.42], [-6.84, 7.15, 16.8], [-6.84, 0.45, 17.47], [-9.12, 2.52, 17.84], [-6.84, 4.59, 18.21], [-9.12, 6.1, 18.88], [-6.84, 0.84, 20.26], [-9.12, 2.35, 20.94], [-6.84, 4.42, 21.3], [-9.12, 6.49, 21.67], [-6.84, 8.0, 22.34], [-9.12, 2.73, 23.73], [-6.87, 4.25, 24.47], [-9.17, 6.39, 24.61], [-9.2, 0.13, 25.14], [-6.83, 1.59, 25.67], [-6.98, 4.47, 27.31], [-9.02, 6.16, 28.59], [-9.13, 0.01, 28.09], [-6.65, 1.65, 28.42], [-11.12, 5.35, 30.64], [-4.56, 1.53, 6.65], [-2.28, 3.07, 7.02], [-4.56, 5.12, 7.7], [-2.28, 7.11, 7.66], [-2.28, 0.37, 8.5], [-2.28, 3.33, 9.85], [-4.56, 4.88, 10.58], [-2.28, 7.0, 10.78], [-2.28, 0.79, 11.28], [-4.56, 2.31, 11.95], [-4.56, 5.25, 13.34], [-2.28, 6.77, 14.01], [-2.28, 0.62, 14.38], [-4.56, 2.69, 14.75], [-2.28, 4.21, 15.42], [-2.28, 7.15, 16.8], [-2.28, 0.45, 17.47], [-4.56, 2.52, 17.84], [-2.28, 4.59, 18.21], [-4.56, 6.1, 18.88], [-2.28, 0.84, 20.26], [-4.56, 2.35, 20.94], [-2.28, 4.42, 21.3], [-4.56, 6.49, 21.67], [-2.28, 8.0, 22.34], [-4.56, 2.73, 23.73], [-2.3, 4.18, 24.49], [-4.55, 6.22, 24.96], [-4.49, 0.15, 24.98], [-2.22, 1.59, 25.98], [-2.45, 4.49, 27.32], [-4.7, 6.02, 28.06], [-2.42, 7.95, 27.67], [-2.39, 2.04, 28.84], [-4.88, 3.54, 29.63], [-0.0, 1.53, 6.65], [-11.4, 3.07, 7.02], [-0.0, 5.12, 7.7], [-11.4, 7.11, 7.66], [-11.4, 0.37, 8.5], [-11.4, 3.33, 9.85], [-0.0, 4.88, 10.58], [-11.39, 7.0, 10.78], [-11.4, 0.79, 11.28], [0.0, 2.31, 11.95], [0.0, 5.25, 13.34], [-11.4, 6.77, 14.01], [-11.4, 0.62, 14.38], [0.0, 2.69, 14.75], [-11.4, 4.21, 15.42], [-11.4, 7.15, 16.8], [-11.4, 0.45, 17.47], [0.0, 2.52, 17.84], [-11.4, 4.59, 18.21], [0.0, 6.1, 18.88], [-11.4, 0.84, 20.26], [0.0, 2.35, 20.94], [-11.4, 4.42, 21.3], [0.0, 6.49, 21.67], [-11.4, 8.0, 22.34], [0.0, 2.73, 23.73], [-11.36, 4.25, 24.49], [0.02, 6.24, 24.77], [-13.61, 0.18, 25.14], [-11.45, 1.76, 26.0], [-11.23, 4.9, 27.27], [-0.12, 6.05, 27.7], [-13.13, 0.29, 29.27], [-11.28, 2.38, 28.79], [-0.14, 3.73, 29.43], [-8.18, 3.18, 53.88], [-2.54, 2.46, 52.22], [-3.72, 6.52, 52.26], [-0.56, 4.79, 52.27], [-5.81, 4.29, 52.28], [-4.03, 0.25, 52.52], [-5.73, 1.46, 51.03], [-8.59, 3.47, 50.6], [-5.29, 4.49, 49.02], [-0.78, 4.33, 49.03], [-3.3, 6.86, 49.05], [-2.95, 2.11, 49.02], [-7.03, 2.39, 49.07], [-8.48, 3.42, 47.37], [-5.64, 1.36, 47.37], [-2.44, 2.48, 45.67], [-3.69, 6.41, 45.67], [-0.41, 4.78, 45.67], [-5.73, 4.11, 45.67], [-4.21, 0.34, 45.67], [-5.63, 1.36, 43.96], [-8.48, 3.42, 43.96], [-5.29, 4.53, 42.26], [-0.84, 4.35, 42.26], [-3.26, 6.84, 42.26], [-2.88, 2.05, 42.26], [-7.06, 2.39, 42.26], [-8.48, 3.42, 40.55], [-5.64, 1.36, 40.55], [-2.44, 2.48, 38.85], [-3.69, 6.41, 38.85], [-0.41, 4.78, 38.85], [-5.73, 4.11, 38.85], [-4.21, 0.34, 38.85], [-5.63, 1.36, 37.14], [-8.48, 3.42, 37.14], [-5.19, 4.47, 35.34], [-0.74, 4.27, 35.66], [-3.26, 6.8, 35.62], [-2.84, 1.99, 35.33], [-7.01, 2.44, 35.41], [-8.5, 3.47, 33.81], [-5.77, 1.32, 33.49], [-2.47, 2.68, 32.23], [-4.25, 6.99, 31.28], [-0.05, 4.58, 31.94], [-5.66, 4.2, 32.1], [-2.18, 8.12, 31.98], [-8.48, 3.16, 30.41], [-0.2, 7.29, 53.88], [-8.23, 6.57, 52.22], [-11.69, 2.41, 52.26], [-8.54, 0.68, 52.27], [-0.12, 0.19, 52.28], [-9.73, 4.36, 52.52], [-11.43, 5.57, 51.03], [-0.61, 7.58, 50.6], [-13.27, 0.38, 49.02], [-8.76, 0.22, 49.03], [-11.28, 2.76, 49.05], [-8.64, 6.22, 49.02], [0.95, 6.5, 49.07], [-0.5, 7.52, 47.37], [-11.33, 5.47, 47.37], [-8.14, 6.58, 45.67], [-11.67, 2.3, 45.67], [-8.39, 0.67, 45.67], [2.25, 8.22, 45.67], [-9.91, 4.45, 45.67], [-11.33, 5.47, 43.96], [-0.51, 7.52, 43.96], [-13.27, 0.42, 42.26], [-8.82, 0.25, 42.26], [-11.24, 2.73, 42.26], [-8.58, 6.16, 42.26], [0.92, 6.5, 42.26], [-0.5, 7.52, 40.55], [-11.33, 5.47, 40.55], [-8.14, 6.58, 38.85], [-11.67, 2.3, 38.85], [-8.39, 0.67, 38.85], [2.25, 8.22, 38.85], [-9.91, 4.45, 38.85], [-11.33, 5.47, 37.14], [-0.51, 7.52, 37.14], [-13.35, 0.39, 35.48], [-8.83, 0.19, 35.49], [-11.29, 2.7, 35.51], [-8.7, 6.19, 35.44], [0.83, 6.41, 35.42], [-0.84, 7.3, 33.78], [-11.37, 5.44, 33.76], [-8.24, 6.56, 32.05], [-11.59, 2.18, 32.24], [-8.7, 0.73, 32.36], [2.32, 7.98, 31.86], [-9.94, 4.45, 31.97], [-0.46, 7.41, 30.53]], "largest_force_eV_per_A": 0.053}, "notes_on_the_results": {"warnings": ["Sr₄As₂O's bare levels, and so the dipole, are those of its partly filled plane, and may be far from a real surface's. So may the line-up, where the crystals hardly bond.", "The joined cell has rearranged, moving an atom of Mg in Mg₃Sb₂ by 3.0 Å, and another search could end elsewhere."]}, "run_times": ["structure search with the learned potential PET-MAD and D3 (203 atoms): 405 s on 16 vCPUs (AMD EPYC).", "r²SCAN+rVV10 potentials and edges of a bulk crystal in our DFT code, 2 runs (5 to 7 atoms): 9 s each on 16 vCPUs (AMD EPYC, Intel Xeon).", "HSE06 band edges of a bulk crystal in our DFT code, 2 runs (5 to 7 atoms): 8 s each on 16 vCPUs (AMD EPYC).", "r²SCAN+rVV10 relaxation of a slab in our DFT code, 3 runs (98 to 203 atoms): 155 to 3,140 s each on 16 vCPUs (Intel Xeon).", "r²SCAN+rVV10 single point of a slab in our DFT code, 3 runs (98 to 203 atoms): 84 to 1,094 s each on 16 vCPUs (AMD EPYC, Intel Xeon)."]}